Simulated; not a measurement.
{"series": "The (0001) films of VSi2 (C40)", "what_changes": "the thickness", "about": "These values are gathered from the members' own records, and the series may have further members that aren't given here. A pair of members is compared in the methods that have both. The methods disagree on it if two put it in opposite orders, each by more than any stated margin, and it's otherwise too close to tell if one is within that margin. Signs are counted likewise. A percentage is null where the mean size is within the margin. Agreement between methods doesn't show that they're right.", "quantities": [{"quantity": "the ballistic conductance per area along [11-20], in 1/(fΩ m²)", "methods_and_checks": ["Plane-wave DFT in VASP, for perfect, free-standing cuts through the crystal, relaxed in r²SCAN in their shortest repeat, and scaled to each other method's lattice. Sizes are nominal. The ballistic conductance counts the open channels at 300 K, and isn't a resistivity. It hasn't been checked against measurements."], "members": [{"member": "0.21 nm, of VSi2", "note": "It has moments in r²SCAN, unlike the bulk in these runs. r²SCAN tends to overestimate a metal's moments, so they may be too large or spurious.", "r²SCAN": 1.46, "PBEsol": 1.23, "RPBE": 1.35}, {"member": "0.42 nm, of V2Si4", "note": "It has moments in r²SCAN, unlike the bulk in these runs. r²SCAN tends to overestimate a metal's moments, so they may be too large or spurious.", "r²SCAN": 0.218, "PBEsol": 0.467, "RPBE": 0.336}, {"member": "0.63 nm, of V3Si6", "note": "It has moments in r²SCAN, unlike the bulk in these runs. r²SCAN tends to overestimate a metal's moments, so they may be too large or spurious.", "r²SCAN": 0.247, "PBEsol": 0.374, "RPBE": 0.248}, {"member": "0.84 nm, of V4Si8", "note": "It has moments in r²SCAN, unlike the bulk in these runs. r²SCAN tends to overestimate a metal's moments, so they may be too large or spurious.", "r²SCAN": 0.298, "PBEsol": 0.442, "RPBE": 0.328}, {"member": "1.05 nm, of V5Si10", "note": "It has moments in r²SCAN, unlike the bulk in these runs. r²SCAN tends to overestimate a metal's moments, so they may be too large or spurious.", "r²SCAN": 0.253, "PBEsol": 0.397, "RPBE": 0.316}, {"member": "1.48 nm, of V7Si14", "note": "It has moments in r²SCAN, unlike the bulk in these runs. r²SCAN tends to overestimate a metal's moments, so they may be too large or spurious.", "r²SCAN": 0.27, "PBEsol": 0.373, "RPBE": 0.308}, {"member": "1.90 nm, of V9Si18", "note": "It has moments in r²SCAN, unlike the bulk in these runs. r²SCAN tends to overestimate a metal's moments, so they may be too large or spurious.", "r²SCAN": 0.265, "PBEsol": 0.378, "RPBE": 0.32}, {"member": "2.32 nm, of V11Si22", "note": "It has moments in r²SCAN, unlike the bulk in these runs. r²SCAN tends to overestimate a metal's moments, so they may be too large or spurious.", "r²SCAN": 0.25, "PBEsol": 0.364, "RPBE": 0.318}], "agreement": {"margin": 0.01, "all methods": {"on_each_member's_sign": {"agree": 8, "disagree": 0}, "on_each_pair's_order": {"agree": 10, "disagree": 8, "too_close_to_tell": 10}}, "PBEsol against r²SCAN": {"on_each_member's_sign": {"agree": 8, "disagree": 0}, "on_each_pair's_order": {"agree": 13, "disagree": 8, "too_close_to_tell": 7}, "mean_difference": 0.0955, "mean_absolute_difference_as_percent_of_the_mean_size": 37.5, "mean_absolute_difference_in_changes_between_members_as_percent_of_their_mean_size": 40.6}, "RPBE against r²SCAN": {"on_each_member's_sign": {"agree": 8, "disagree": 0}, "on_each_pair's_order": {"agree": 12, "disagree": 5, "too_close_to_tell": 11}, "mean_difference": 0.0329, "mean_absolute_difference_as_percent_of_the_mean_size": 14.8, "mean_absolute_difference_in_changes_between_members_as_percent_of_their_mean_size": 22.7}}}, {"quantity": "the ballistic conductance per area along [10-10], in 1/(fΩ m²)", "methods_and_checks": ["Plane-wave DFT in VASP, for perfect, free-standing cuts through the crystal, relaxed in r²SCAN in their shortest repeat, and scaled to each other method's lattice. Sizes are nominal. The ballistic conductance counts the open channels at 300 K, and isn't a resistivity. It hasn't been checked against measurements."], "members": [{"member": "0.21 nm, of VSi2", "note": "It has moments in r²SCAN, unlike the bulk in these runs. r²SCAN tends to overestimate a metal's moments, so they may be too large or spurious.", "r²SCAN": 1.44, "PBEsol": 1.21, "RPBE": 1.32}, {"member": "0.42 nm, of V2Si4", "note": "It has moments in r²SCAN, unlike the bulk in these runs. r²SCAN tends to overestimate a metal's moments, so they may be too large or spurious.", "r²SCAN": 0.19, "PBEsol": 0.402, "RPBE": 0.306}, {"member": "0.63 nm, of V3Si6", "note": "It has moments in r²SCAN, unlike the bulk in these runs. r²SCAN tends to overestimate a metal's moments, so they may be too large or spurious.", "r²SCAN": 0.285, "PBEsol": 0.398, "RPBE": 0.286}, {"member": "0.84 nm, of V4Si8", "note": "It has moments in r²SCAN, unlike the bulk in these runs. r²SCAN tends to overestimate a metal's moments, so they may be too large or spurious.", "r²SCAN": 0.294, "PBEsol": 0.442, "RPBE": 0.33}, {"member": "1.05 nm, of V5Si10", "note": "It has moments in r²SCAN, unlike the bulk in these runs. r²SCAN tends to overestimate a metal's moments, so they may be too large or spurious.", "r²SCAN": 0.29, "PBEsol": 0.419, "RPBE": 0.363}, {"member": "1.48 nm, of V7Si14", "note": "It has moments in r²SCAN, unlike the bulk in these runs. r²SCAN tends to overestimate a metal's moments, so they may be too large or spurious.", "r²SCAN": 0.263, "PBEsol": 0.373, "RPBE": 0.31}, {"member": "1.90 nm, of V9Si18", "note": "It has moments in r²SCAN, unlike the bulk in these runs. r²SCAN tends to overestimate a metal's moments, so they may be too large or spurious.", "r²SCAN": 0.258, "PBEsol": 0.367, "RPBE": 0.311}, {"member": "2.32 nm, of V11Si22", "note": "It has moments in r²SCAN, unlike the bulk in these runs. r²SCAN tends to overestimate a metal's moments, so they may be too large or spurious.", "r²SCAN": 0.252, "PBEsol": 0.363, "RPBE": 0.327}], "agreement": {"margin": 0.01, "all methods": {"on_each_member's_sign": {"agree": 8, "disagree": 0}, "on_each_pair's_order": {"agree": 14, "disagree": 9, "too_close_to_tell": 5}}, "PBEsol against r²SCAN": {"on_each_member's_sign": {"agree": 8, "disagree": 0}, "on_each_pair's_order": {"agree": 18, "disagree": 3, "too_close_to_tell": 7}, "mean_difference": 0.0878, "mean_absolute_difference_as_percent_of_the_mean_size": 35.5, "mean_absolute_difference_in_changes_between_members_as_percent_of_their_mean_size": 36.9}, "RPBE against r²SCAN": {"on_each_member's_sign": {"agree": 8, "disagree": 0}, "on_each_pair's_order": {"agree": 15, "disagree": 5, "too_close_to_tell": 8}, "mean_difference": 0.0351, "mean_absolute_difference_as_percent_of_the_mean_size": 15.9, "mean_absolute_difference_in_changes_between_members_as_percent_of_their_mean_size": 23.6}}}, {"quantity": "the excess energy over the bulk and any surplus element, for the nominal surface, as a mean of both faces, in J/m²", "methods_and_checks": ["Plane-wave DFT in VASP, for perfect, free-standing cuts through the crystal, relaxed in r²SCAN in their shortest repeat, and scaled to each other method's lattice. Sizes are nominal. The ballistic conductance counts the open channels at 300 K, and isn't a resistivity. It hasn't been checked against measurements."], "members": [{"member": "0.21 nm, of VSi2", "note": "It has moments in r²SCAN, unlike the bulk in these runs. r²SCAN tends to overestimate a metal's moments, so they may be too large or spurious.", "r²SCAN": 1.98, "PBEsol": 2.33, "RPBE": 1.84}, {"member": "0.42 nm, of V2Si4", "note": "It has moments in r²SCAN, unlike the bulk in these runs. r²SCAN tends to overestimate a metal's moments, so they may be too large or spurious.", "r²SCAN": 2.02, "PBEsol": 2.34, "RPBE": 1.87}, {"member": "0.63 nm, of V3Si6", "note": "It has moments in r²SCAN, unlike the bulk in these runs. r²SCAN tends to overestimate a metal's moments, so they may be too large or spurious.", "r²SCAN": 2.08, "PBEsol": 2.39, "RPBE": 1.93}, {"member": "0.84 nm, of V4Si8", "note": "It has moments in r²SCAN, unlike the bulk in these runs. r²SCAN tends to overestimate a metal's moments, so they may be too large or spurious.", "r²SCAN": 2.08, "PBEsol": 2.39, "RPBE": 1.93}, {"member": "1.05 nm, of V5Si10", "note": "It has moments in r²SCAN, unlike the bulk in these runs. r²SCAN tends to overestimate a metal's moments, so they may be too large or spurious.", "r²SCAN": 2.09, "PBEsol": 2.4, "RPBE": 1.94}, {"member": "1.48 nm, of V7Si14", "note": "It has moments in r²SCAN, unlike the bulk in these runs. r²SCAN tends to overestimate a metal's moments, so they may be too large or spurious.", "r²SCAN": 2.09, "PBEsol": 2.39, "RPBE": 1.93}, {"member": "1.90 nm, of V9Si18", "note": "It has moments in r²SCAN, unlike the bulk in these runs. r²SCAN tends to overestimate a metal's moments, so they may be too large or spurious.", "r²SCAN": 2.08, "PBEsol": 2.39, "RPBE": 1.93}, {"member": "2.32 nm, of V11Si22", "note": "It has moments in r²SCAN, unlike the bulk in these runs. r²SCAN tends to overestimate a metal's moments, so they may be too large or spurious.", "r²SCAN": 2.08, "PBEsol": 2.39, "RPBE": 1.93}], "agreement": {"margin": 0.03, "all methods": {"on_each_member's_sign": {"agree": 8, "disagree": 0}, "on_each_pair's_order": {"agree": 12, "disagree": 0, "too_close_to_tell": 16}}, "PBEsol against r²SCAN": {"on_each_member's_sign": {"agree": 8, "disagree": 0}, "on_each_pair's_order": {"agree": 12, "disagree": 0, "too_close_to_tell": 16}, "mean_difference": 0.315, "mean_absolute_difference_as_percent_of_the_mean_size": 15.3, "mean_absolute_difference_in_changes_between_members_as_percent_of_their_mean_size": 35.7}, "RPBE against r²SCAN": {"on_each_member's_sign": {"agree": 8, "disagree": 0}, "on_each_pair's_order": {"agree": 12, "disagree": 0, "too_close_to_tell": 16}, "mean_difference": -0.15, "mean_absolute_difference_as_percent_of_the_mean_size": 7.3, "mean_absolute_difference_in_changes_between_members_as_percent_of_their_mean_size": 12.5}}}]}